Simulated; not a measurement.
{"property": "ideal tensile strength", "host": "TaN", "host_structure": "rock-salt", "load": "tension along [1 0 0]", "series": ["Ideal strengths of rock-salt TaN", "The ideal strength of rock-salt crystals in tension along [1 0 0]"], "definition": "The crystal is stretched along [1 0 0], which is z, with its atoms and the other five stresses relaxed. The x axis is along [0 1 0]. The ideal strength is the first peak of the true stress against the engineering strain, along a path that keeps the cell's periodicity and the symmetry that the load leaves. It is an upper bound for a crystal with no defects, and real ones usually fail far below it.", "method": "r²SCAN, PBEsol and RPBE each relaxed the crystal and followed its own path, in VASP 6.6.1 (a patched build), in a cell of 2 atoms with 6,859 k-points and Methfessel–Paxton smearing of 0.2 eV. All values are from plane waves to 600 eV and the PAW datasets Ta_sv_GW and N_GW_new. Stresses were corrected for the basis's Pulay stress. An optimiser of ours relaxed whatever the load's symmetry leaves free, until what was left should change the stress by about 1% or 0.02 GPa, though a point, even the peak, can be some 6% high where the crystal is about to give way. The highest point was then nudged, within that symmetry, and relaxed again more tightly. A fall of under 2% or 0.12 GPa isn't counted as a peak. The peak is the highest calculated point, so its strain can be off by half a step, and its stress can be about 2% low. The runs had no spin, and at the highest stress a start from parallel moments found no lower state. There is no spin–orbit coupling, zero-point motion or temperature.", "known_errors": "On the cases calculated so far, the main method missed its check against published measurements, most of them taken from abstracts or at second hand: the limit in tension should be at least the strength of the best whiskers, nanowires and sheets, and was 2.4 times that at the median of 31 axes. But it was over 10% below in 5, mostly fcc metals along [1 1 0], whose measurements are themselves doubtful. Over all, the order was right in 84% of the pairs whose measurements differ by over 30%. In a sample of cases, a finer k-mesh with less smearing moved most peaks by under 1%, but several metals' by up to 7%. Where a curve pauses, the mesh can also decide whether that pause counts as the first peak, and so change the value severalfold. Single points in a second code, our DFT code, on the same structures gave most peak stresses within 2%, and all over 1 GPa within 6%. A metal's first slope is less certain than its peak. ", "doubts": ["Some of these results are doubtful; see the notes after them."], "peak_stress_GPa": {"r2SCAN": 28.1, "PBEsol": 29.1, "RPBE": 22.5}, "agreement": "The methods span 6.6 GPa, or 25% of their mean size.", "strain_at_the_peak_percent": {"r2SCAN": 11.6, "PBEsol": 12.5, "RPBE": 11.3}, "how_the_path_ends": {"r2SCAN, PBEsol and RPBE": "The stress passes through a smooth peak."}, "earlier_instability": "Whether a distortion that the path forbids sets in earlier wasn't tested.", "peak_stress_over_modulus_under_this_load_r2SCAN": 0.039, "unstrained_crystal": {"space_group": "Fm-3m (225)", "conventional_cell_to_which_the_indices_refer": {"r2SCAN": {"a_ang": 4.396}, "PBEsol": {"a_ang": 4.377}, "RPBE": {"a_ang": 4.439}}, "modulus_under_this_load_from_the_elastic_constants_r2SCAN_GPa": 725, "the_same_from_a_parabola_through_the_path's_first_three_points_r2SCAN_GPa": 718, "structure_r2SCAN": {"cell_ang": [[2.198, 2.198, 0.0], [0.0, 2.198, 2.198], [2.198, 0.0, 2.198]], "atoms_ang": ["Ta 0.000 0.000 0.000", "N 2.198 2.198 2.198"]}}, "path_r2SCAN": {"columns": ["strain_percent", "stress_GPa", "energy_meV_per_atom", "volume_change_percent", "strain_along_x_percent", "strain_along_y_percent", "the_Ta–N_bond_that_stretches_most_ang"], "rows": ["0.0 | 0.0 | 0.0 | 0.0 | 0.0 | 0.0 | 2.198", "1.0 | 6.7 | 2.3 | 0.7 | -0.2 | -0.2 | 2.22", "2.5 | 14.9 | 13.1 | 1.7 | -0.4 | -0.4 | 2.253", "5.0 | 23.2 | 45.0 | 3.2 | -0.9 | -0.9 | 2.308", "7.5 | 26.0 | 85.2 | 4.5 | -1.4 | -1.4 | 2.363", "10.0 | 27.6 | 128.5 | 6.0 | -1.8 | -1.8 | 2.418", "11.6 | 28.1 | 157.1 | 7.0 | -2.1 | -2.1 | 2.453", "12.5 | 28.0 | 173.0 | 7.5 | -2.2 | -2.2 | 2.473", "13.8 | 27.2 | 194.9 | 8.3 | -2.4 | -2.4 | 2.5", "15.0 | 26.4 | 216.0 | 9.0 | -2.6 | -2.6 | 2.528"]}, "path_PBEsol_strain_percent_and_stress_GPa": "0.0 0.0; 1.0 7.04; 2.5 15.3; 5.0 23.5; 7.5 26.7; 10.0 28.6; 12.5 29.1; 15.0 28.0", "path_RPBE_strain_percent_and_stress_GPa": "0.0 0.0; 1.0 5.97; 2.5 12.7; 5.0 18.8; 7.5 21.1; 10.0 22.2; 11.3 22.5; 12.5 22.3; 13.8 21.7; 15.0 21.3", "at_the_highest_stress_r2SCAN": {"space_group": "I4/mmm (139)", "stresses_xx_yy_zz_yz_xz_xy_GPa_tension_positive": [-0.03, -0.03, 28.1, 0.0, 0.0, 0.0], "bonds_in_the_cell_with_their_lengths_unstrained_and_here_ang": ["2 Ta–N: 2.20 to 2.45", "4 Ta–N: 2.20 to 2.15"], "structure": {"cell_ang": [[2.152, 2.152, 0.0], [0.0, 2.152, 2.453], [2.152, 0.0, 2.453]], "atoms_ang": ["Ta 0.000 0.000 0.000", "N 2.152 2.152 2.453"]}}, "notes_on_the_results": {"doubts": ["In r²SCAN this structure is unstable, or nearly so, even with no load: its lowest phonon is 9.84i THz at q = (1, 0, 0), and its stiffness's least eigenvalue 45 GPa. So the values are those of a crystal that may distort only as far as its cell and symmetry allow."]}, "run_times": ["r²SCAN relaxation of the crystal, in VASP (2 atoms): 257 s on 16 vCPUs (AMD EPYC).", "r²SCAN relaxations along the path, in VASP (2 atoms): 494 s on 16 vCPUs (AMD EPYC).", "r²SCAN single point at the peak, and a trial of moments, in VASP (2 atoms): 93 s on 16 vCPUs (AMD EPYC).", "r²SCAN phonons and stiffness of the unstrained crystal, in VASP (32 atoms): 1,301 s on 32 vCPUs (AMD EPYC).", "PBEsol relaxation of the crystal, in VASP (2 atoms): 36 s on 16 vCPUs (AMD EPYC).", "PBEsol relaxations along the path, in VASP (2 atoms): 284 s on 16 vCPUs (AMD EPYC).", "RPBE relaxation of the crystal, in VASP (2 atoms): 27 s on 16 vCPUs (AMD EPYC).", "RPBE relaxations along the path, in VASP (2 atoms): 393 s on 16 vCPUs (AMD EPYC)."]}